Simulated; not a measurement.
{"material": "Cmc2₁ Ca₃Ti₂O₇(100) on P-43m Cu₃NbS₄(100)", "family": "junctions of semiconductors and insulators", "design": {"substrate": "Cu3NbS4", "film": "Ca3Ti2O7", "fit": 1}, "method": "One abrupt interface between two stoichiometric slabs in vacuum, at 0 K, with the film strained to the substrate. Indices are on the axes of each space group's standard setting. Each crystal was relaxed beforehand in r²SCAN+rVV10 in VASP. The learned potential PET-MAD ranked its faces and endings, and with D3 chose the arrangement, and but for magnetic metals and some other magnets set the film's thinning and inner displacements and each slab's far face, which DFT holds as they are. r²SCAN+rVV10 in our DFT code (PAW, 480 eV, dipole correction) relaxed up to 6 Å on each side of the interface, and the same atoms of each slab alone, for up to three pairs of endings. The values are those of the pair with the highest work of separation less the cost of its two cuts, which is the potential's less what the bare slabs gain in DFT. That pair's bare substrate is then looked up in a table, made once beforehand, of the slabs that this library's calculations relaxed for the same cut of that face. The lowest in the same cell and on the same k-mesh is taken, unless one on another mesh, or in a smaller cell that tiles this one, is clearly lower. Any with more paired anions is passed over. The table's slab is run as it stands, in this cell and on this k-mesh, and here it's 0.27 J/m² lower than the search's own. So the work of separation, the substrate's bare levels and the dipole are that slab's. The bare film is the search's own, and may not be its lowest. The field that carries the joined cell's band edges to the interface is still fitted with the search's own slab. Band edges are those of the unstrained bulk crystals in HSE06, plus any spin–orbit shift, lined up by the atoms' potentials in each slab's middle, and followed to the interface along any field there. The spin–orbit shifts of Cu₃NbS₄ are from r²SCAN in VASP.", "check_against_measurements": {"summary": "The valence offsets were compared with published measurements on 103 pairs, whatever face was measured, and the conduction offsets on 40, many of them derived from measured gaps. They were 0.91 and 0.93 eV off (root mean square). Half of the valence offsets were within 0.38 eV, but 19 missed by over 1 eV, and the worst by 3.9 eV. Sorted afterwards, those with a face that is said to be made neutral by a partly filled plane, or with a warning of a field, did no better than predicting no change, and those with a gap of over 6 eV were about 1.2 eV off. The work and the dipole are unchecked. About a fifth of the library was added after this comparison: most of its magnets, ordered alloys and semimetals, every crystal of over 24 atoms, and those with Pr, Nd or a noble gas.", "properties": {"valence offset": {"bar": "missed, with a mean error in a change of 0.92 eV, against a bar of 0.35 and 1.76 for predicting no change", "least_change_taken_as_resolved": "0.95 eV"}, "conduction offset": {"bar": "missed, with a mean error in a change of 0.70 eV, against a bar of 0.35 and 1.42 for predicting no change", "least_change_taken_as_resolved": "0.95 eV"}}}, "known_limit": "Our DFT code often warns that a k-mesh, which is shifted off Γ, lacks the crystal's symmetry. For 107 bulk crystals with that warning, the HSE06 gaps were within 0.1 eV of VASP's. Its effect on the slabs is untested.", "warnings": ["Nothing tests how far the two crystals would react in time, or whether this interface could be grown. Other faces, endings or oxygen contents can give very different values."], "caution": "Some of these results are doubtful; see the notes after them.", "substrate": {"formula": "Cu3NbS4", "space_group": "P-43m", "lattice_lengths_A": [5.448, 5.448, 5.448], "face": "(100)", "cells_in_the_ending": 2, "outer_planes_before_relaxing": "Cu, S₄ at 1.4 Å, Cu₄Nb₂ at 2.7 Å", "on_the_relaxed_bare_face": "each element's outermost atom lies at a depth of 0.0 Å for S, 1.2 Å for Nb and 1.3 Å for Cu", "hse06_gap_eV": 2.58, "r2scan_rvv10_gap_without_spin_orbit_coupling_eV": 1.81, "spin_orbit_coupling_included": true, "bare_ionisation_energy_eV": 6.72, "bare_electron_affinity_eV": 4.14}, "film": {"formula": "Ca3Ti2O7", "space_group": "Cmc2_1", "lattice_lengths_A": [19.41, 5.4, 5.436], "face": "(100)", "cells_in_the_ending": 1, "outer_planes_before_relaxing": "Ca₂O₂, Ti₂O₂ at 1.8 Å, O₂ at 2.2 Å", "on_the_relaxed_bare_face": "each element's outermost atom lies at a depth of 0.0 Å for O, 0.2 Å for Ca and 1.8 Å for Ti", "note": "The lattice lengths are the unstrained crystal's, and the bare levels the strained film's.", "hse06_gap_eV": 4.03, "r2scan_rvv10_gap_without_spin_orbit_coupling_eV": 2.87, "spin_orbit_coupling_included": false, "bare_ionisation_energy_eV": 5.41, "bare_electron_affinity_eV": 1.38}, "fit": "2 cells of Ca₃Ti₂O₇(100) on 2 of Cu₃NbS₄(100), with [011] along [011], in 59.4 Å² and 160 atoms; the film is strained by +0.9% and +0.2% in the plane and −0.4% along its normal", "values": {"valence_offset_eV": -0.45, "conduction_offset_eV": 1.0, "work_of_separation_J_per_m2": 0.75, "shortest_distance_across_A": 1.82, "interface_dipole_eV": -1.76, "alignment": "straddling (type I), with the lower conduction edge in Cu₃NbS₄ and the higher valence edge in Cu₃NbS₄"}, "standard_errors": {}, "definitions": {"valence_offset_eV": "The film's valence edge less the substrate's.", "conduction_offset_eV": "The film's conduction edge less the substrate's.", "work_of_separation_J_per_m2": "The energy to part the interface into two relaxed slabs, with the film still strained.", "shortest_distance_across_A": "The shortest distance between an atom of the substrate and one of the film.", "interface_dipole_eV": "How far joining raises the film's levels against the substrate's, from where a common vacuum level puts them."}, "search": ["the learned potential PET-MAD, with D3's dispersion, relaxed 32 placings, and has a work of separation of 1.17 J/m² for this one, against its own bare slabs", "Cu₃NbS₄(100) is made neutral by a partly filled outer plane, and ends, before relaxing and in 2 cells of its face, in Cu, S₄ at 1.4 Å, Cu₄Nb₂ at 2.7 Å", "Ca₃Ti₂O₇ ends, before relaxing and in one cell of its face, in Ca₂O₂, Ti₂O₂ at 1.8 Å, O₂ at 2.2 Å"], "other_endings": [], "bonding": "shortest distance across 1.82 Å (O–Cu, the film's atom first); contacts within 1.17 times their covalent radii and 0.7 Å of both atoms' shortest: O–Cu 1.7 per nm² at 1.82 Å, Ca–S 6.7 per nm² at 3.01–3.08 Å", "structure": {"cell_A": [[5.448, 5.448, 0.0], [-5.448, 5.448, 0.0], [0.0, 0.0, 53.76]], "symbols": "Cu S S S S Cu Cu Nb Cu Cu Nb S S S S Cu Cu S S S S Cu Cu Nb Cu Cu Nb S S S S Cu Cu S S S S Cu Cu Nb Cu Cu Nb S S S S Cu Cu S S S S Cu Cu Nb Cu Cu Nb S S S S Cu O O Ca Ca O O Ti Ti O O Ca Ca O O O O Ti Ti O O Ca Ca O O O O Ca Ca O O Ti Ti O O Ca Ca O O O O Ti Ti O O Ca Ca O O O O Ca Ca O O Ti Ti O O Ca Ca O O O O Ti Ti O O Ca Ca O O O O Ca Ca O O Ti Ti O O Ca Ca O O O O Ti Ti O O Ca Ca O O", "substrate_atoms": 64, "positions_from_the_learned_potential_A": [[2.72, 2.73, 6.88], [-1.37, 9.52, 8.04], [1.38, 1.38, 8.04], [-1.33, 4.11, 8.04], [1.34, 6.79, 8.04], [0.01, 8.11, 9.37], [2.66, 5.45, 9.37], [-2.72, 8.17, 9.41], [0.0, 2.78, 9.37], [-2.66, 5.45, 9.37], [-2.72, 2.73, 9.22], [1.39, 4.05, 10.73], [-1.39, 6.84, 10.73], [1.41, 9.49, 10.62], [4.04, 6.85, 10.62], [2.72, 2.72, 12.09], [-2.72, 2.72, 12.02], [-1.39, 9.51, 13.44], [1.39, 1.39, 13.44], [-1.39, 4.06, 13.44], [1.39, 6.84, 13.44], [0.0, 8.17, 14.78], [2.72, 5.45, 14.78], [2.72, 2.72, 14.78], [0.0, 2.72, 14.78], [-2.72, 5.45, 14.78], [2.72, 8.17, 14.78], [1.39, 4.06, 16.11], [-1.39, 6.84, 16.11], [-4.06, 4.06, 16.11], [-1.39, 1.39, 16.11], [2.72, 2.72, 17.5], [2.72, 8.17, 17.5], [-1.39, 9.51, 18.89], [1.39, 1.39, 18.89], [-1.39, 4.06, 18.89], [1.39, 6.84, 18.89], [0.0, 8.17, 20.23], [2.72, 5.45, 20.23], [2.72, 2.72, 20.23], [0.0, 2.72, 20.23], [-2.72, 5.45, 20.23], [2.72, 8.17, 20.23], [1.39, 4.06, 21.56], [-1.39, 6.84, 21.56], [-4.06, 4.06, 21.56], [-1.39, 1.39, 21.56], [2.75, 2.75, 22.98], [2.7, 8.14, 22.91], [-1.39, 9.5, 24.4], [-4.01, 6.87, 24.36], [-1.4, 4.04, 24.24], [1.38, 6.81, 24.29], [0.02, 8.13, 25.63], [2.7, 5.46, 25.65], [-2.72, 8.18, 25.77], [0.01, 2.8, 25.58], [-2.64, 5.46, 25.6], [2.72, 8.17, 25.59], [1.32, 4.13, 26.93], [-1.31, 6.77, 26.95], [-4.03, 4.1, 26.92], [-1.34, 1.46, 26.96], [-2.12, 3.37, 28.05], [1.15, 3.34, 46.88], [-1.57, 6.78, 46.88], [3.47, 3.58, 46.66], [0.74, 1.09, 46.66], [-0.58, 4.82, 45.28], [-3.31, 5.3, 45.28], [0.94, 3.7, 45.04], [-1.79, 6.41, 45.04], [-2.82, 8.02, 44.73], [-0.1, 2.1, 44.73], [-4.27, 6.42, 43.08], [-1.54, 9.13, 43.08], [-1.8, 6.03, 43.09], [0.93, 4.09, 43.1], [-0.14, 2.14, 41.48], [-2.86, 7.99, 41.48], [-1.77, 6.41, 41.18], [0.97, 3.68, 41.18], [-3.27, 5.27, 40.94], [-0.54, 4.86, 40.94], [0.78, 1.02, 39.48], [3.53, 3.63, 39.49], [-1.6, 6.79, 39.28], [1.13, 3.34, 39.29], [-4.32, 6.07, 37.26], [3.84, 4.06, 37.27], [-1.92, 6.36, 37.06], [0.78, 3.75, 37.07], [-0.54, 2.14, 35.62], [2.17, 2.55, 35.61], [-4.48, 6.41, 35.37], [3.68, 3.69, 35.37], [-2.86, 5.26, 35.07], [-0.14, 4.87, 35.07], [1.19, 3.7, 33.45], [-1.53, 6.43, 33.44], [-1.79, 8.75, 33.48], [0.92, 1.36, 33.47], [-0.1, 4.82, 31.81], [-2.8, 5.28, 31.82], [3.66, 3.7, 31.51], [0.94, 0.97, 31.48], [2.13, 2.57, 31.3], [-0.6, 2.1, 31.25], [0.81, 3.81, 29.82], [-1.98, 6.39, 29.8], [3.84, 4.02, 29.69], [-4.3, 6.04, 29.69], [1.15, 8.79, 46.88], [3.88, 6.78, 46.88], [-1.98, 3.58, 46.66], [0.74, 6.53, 46.66], [-0.58, 10.27, 45.28], [2.14, 5.3, 45.28], [0.94, 9.14, 45.04], [3.66, 6.41, 45.04], [2.63, 8.02, 44.73], [-0.1, 7.55, 44.73], [1.18, 6.42, 43.08], [-1.54, 3.69, 43.08], [3.65, 6.03, 43.09], [0.93, 9.54, 43.1], [-0.14, 7.59, 41.48], [2.59, 7.99, 41.48], [3.68, 6.41, 41.18], [0.97, 9.13, 41.18], [2.17, 5.27, 40.94], [-0.54, 10.31, 40.94], [0.78, 6.47, 39.48], [-1.92, 3.63, 39.49], [3.84, 6.79, 39.28], [1.13, 8.79, 39.29], [1.13, 6.07, 37.26], [-1.61, 4.06, 37.27], [3.53, 6.36, 37.06], [0.78, 9.2, 37.07], [-0.54, 7.59, 35.62], [2.17, 8.0, 35.61], [0.97, 6.41, 35.37], [-1.77, 3.69, 35.37], [2.59, 5.26, 35.07], [-0.14, 10.32, 35.07], [1.16, 9.15, 33.44], [3.93, 6.39, 33.45], [-1.8, 3.3, 33.44], [0.94, 6.82, 33.47], [-0.12, 10.28, 31.83], [2.62, 5.28, 31.84], [-1.78, 3.7, 31.56], [0.95, 6.42, 31.49], [2.14, 8.06, 31.25], [-0.59, 7.54, 31.29], [0.69, 9.22, 29.82], [3.49, 6.26, 29.83], [-1.52, 4.13, 29.61], [1.17, 6.08, 29.7]], "relaxed_positions_A": [[2.72, 2.73, 6.88], [-1.37, 9.52, 8.04], [1.38, 1.38, 8.04], [-1.33, 4.11, 8.04], [1.34, 6.79, 8.04], [0.01, 8.11, 9.37], [2.66, 5.45, 9.37], [-2.72, 8.17, 9.41], [0.0, 2.78, 9.37], [-2.66, 5.45, 9.37], [-2.72, 2.73, 9.22], [1.39, 4.05, 10.73], [-1.39, 6.84, 10.73], [1.41, 9.49, 10.62], [4.04, 6.85, 10.62], [2.72, 2.72, 12.09], [-2.72, 2.72, 12.02], [-1.39, 9.51, 13.44], [1.39, 1.39, 13.44], [-1.39, 4.06, 13.44], [1.39, 6.84, 13.44], [0.0, 8.17, 14.78], [2.72, 5.45, 14.78], [2.72, 2.72, 14.78], [0.0, 2.72, 14.78], [-2.72, 5.45, 14.78], [2.72, 8.17, 14.78], [1.39, 4.06, 16.11], [-1.39, 6.84, 16.11], [-4.06, 4.06, 16.11], [-1.39, 1.39, 16.11], [2.72, 2.72, 17.5], [2.72, 8.17, 17.5], [-1.39, 9.51, 18.89], [1.39, 1.39, 18.89], [-1.39, 4.06, 18.89], [1.39, 6.84, 18.89], [0.0, 8.17, 20.23], [2.72, 5.45, 20.23], [2.72, 2.72, 20.23], [0.0, 2.72, 20.23], [-2.72, 5.45, 20.23], [2.72, 8.17, 20.23], [1.39, 4.06, 21.56], [-1.39, 6.84, 21.56], [-4.06, 4.06, 21.56], [-1.39, 1.39, 21.56], [2.75, 2.75, 22.99], [2.69, 8.14, 22.91], [-1.39, 9.51, 24.4], [-4.01, 6.88, 24.35], [-1.4, 4.05, 24.22], [1.38, 6.81, 24.29], [0.01, 8.14, 25.63], [2.7, 5.46, 25.66], [-2.71, 8.18, 25.78], [0.02, 2.81, 25.56], [-2.63, 5.46, 25.57], [2.73, 8.17, 25.58], [1.32, 4.14, 26.92], [-1.3, 6.77, 26.94], [-4.0, 4.12, 26.92], [-1.33, 1.49, 26.97], [-2.14, 3.35, 28.08], [1.14, 3.33, 46.92], [-1.58, 6.78, 46.92], [3.46, 3.58, 46.7], [0.73, 1.08, 46.7], [-0.59, 4.81, 45.31], [-3.32, 5.3, 45.32], [0.93, 3.69, 45.08], [-1.8, 6.41, 45.08], [-2.83, 8.01, 44.77], [-0.11, 2.1, 44.77], [-4.28, 6.42, 43.12], [-1.55, 9.13, 43.12], [-1.81, 6.02, 43.13], [0.92, 4.09, 43.13], [-0.15, 2.14, 41.52], [-2.87, 7.98, 41.52], [-1.78, 6.4, 41.22], [0.96, 3.67, 41.22], [-3.28, 5.27, 40.97], [-0.55, 4.86, 40.97], [0.77, 1.02, 39.52], [3.52, 3.63, 39.52], [-1.61, 6.78, 39.32], [1.12, 3.34, 39.32], [-4.33, 6.06, 37.3], [3.83, 4.06, 37.3], [-1.93, 6.36, 37.1], [0.77, 3.74, 37.11], [-0.55, 2.14, 35.65], [2.16, 2.54, 35.65], [-4.49, 6.4, 35.4], [3.67, 3.68, 35.41], [-2.87, 5.26, 35.1], [-0.15, 4.86, 35.11], [1.19, 3.7, 33.49], [-1.53, 6.42, 33.49], [-1.8, 8.74, 33.5], [0.91, 1.36, 33.49], [-0.12, 4.82, 31.83], [-2.82, 5.28, 31.85], [3.65, 3.68, 31.56], [0.93, 0.97, 31.53], [2.11, 2.57, 31.33], [-0.61, 2.1, 31.28], [0.8, 3.8, 29.87], [-1.99, 6.38, 29.86], [3.82, 4.02, 29.72], [-4.31, 6.04, 29.72], [1.14, 8.78, 46.92], [3.87, 6.78, 46.92], [-1.99, 3.58, 46.7], [0.73, 6.53, 46.7], [-0.59, 10.26, 45.31], [2.13, 5.3, 45.32], [0.93, 9.14, 45.08], [3.65, 6.41, 45.08], [2.62, 8.01, 44.77], [-0.11, 7.55, 44.77], [1.17, 6.42, 43.12], [-1.55, 3.68, 43.12], [3.64, 6.02, 43.13], [0.92, 9.53, 43.13], [-0.15, 7.59, 41.52], [2.58, 7.98, 41.52], [3.67, 6.4, 41.22], [0.96, 9.12, 41.22], [2.16, 5.27, 40.97], [-0.55, 10.31, 40.97], [0.77, 6.46, 39.52], [-1.93, 3.63, 39.52], [3.83, 6.78, 39.32], [1.12, 8.78, 39.32], [1.12, 6.06, 37.3], [-1.62, 4.06, 37.3], [3.52, 6.36, 37.1], [0.77, 9.19, 37.11], [-0.55, 7.58, 35.65], [2.16, 7.99, 35.65], [0.96, 6.4, 35.4], [-1.78, 3.68, 35.41], [2.58, 5.26, 35.1], [-0.15, 10.31, 35.11], [1.15, 9.14, 33.49], [3.93, 6.37, 33.5], [-1.81, 3.28, 33.46], [0.92, 6.82, 33.49], [-0.13, 10.28, 31.86], [2.61, 5.28, 31.88], [-1.78, 3.68, 31.62], [0.94, 6.42, 31.53], [2.13, 8.06, 31.28], [-0.61, 7.53, 31.32], [0.67, 9.22, 29.88], [3.48, 6.26, 29.9], [-1.54, 4.11, 29.62], [1.17, 6.07, 29.72]], "largest_force_eV_per_A": 0.074}, "notes_on_the_results": {"warnings": ["Cu₃NbS₄'s bare levels, and so the dipole, are those of its partly filled plane, and may be far from a real surface's. So may the line-up, where the crystals hardly bond.", "Alone, the slab of Cu₃NbS₄ has rearranged, moving an atom of Cu by 3.9 Å. Its bare levels are that slab's, and the work is measured against it.", "The method joins the film to the table's slab again only where under 0.5 J/m² of work is left, so this joined cell is the search's own, and may not be the lowest. A lower one would have a higher work, and could have another line-up and dipole.", "The comparison with measurements had each search's own bare slabs and joined cell, so it doesn't test a work that is found this way."]}, "run_times": ["structure search with the learned potential PET-MAD and D3 (160 atoms): 351 s on 16 vCPUs (AMD EPYC).", "r²SCAN+rVV10 potentials and edges of a bulk crystal in our DFT code, 2 runs (8 to 24 atoms): 8 to 9 s each on 16 vCPUs (AMD EPYC, Intel Xeon).", "HSE06 band edges of a bulk crystal in our DFT code (8 atoms): 28 s on 16 vCPUs (AMD EPYC).", "HSE06 band edges of a bulk crystal in our DFT code (24 atoms): 19 s on 60 vCPUs (AMD EPYC).", "r²SCAN+rVV10 relaxation of a slab in our DFT code, 3 runs (64 to 160 atoms): 43 to 981 s each on 16 vCPUs (AMD EPYC, Intel Xeon).", "r²SCAN+rVV10 single point of a slab in our DFT code, 3 runs (64 to 160 atoms): 63 to 438 s each on 16 vCPUs (AMD EPYC, Intel Xeon).", "r²SCAN+rVV10 single point of the table's slab in our DFT code (64 atoms): 85 s on 16 vCPUs (Intel Xeon).", "HSE06 band edges of Cu₃NbS₄, at listed points and over the zone, in our DFT code (8 atoms): 17 s on 16 vCPUs (AMD EPYC).", "HSE06 band edges of Ca₃Ti₂O₇, at listed points and over the zone, in our DFT code (24 atoms): 31 s on 16 vCPUs (AMD EPYC)."]}